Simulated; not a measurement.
{"material": "Pca2₁ ZrO₂(100) on P-3m1 Ge₂Sb₂Te₅(0001)", "family": "junctions of semiconductors and insulators", "design": {"substrate": "Ge2Sb2Te5", "film": "ZrO2 Pca2_1", "fit": 1}, "method": "One abrupt interface between two stoichiometric slabs in vacuum, at 0 K, with the film strained to the substrate. Indices are on the axes of each space group's standard setting. Each crystal was relaxed beforehand in r²SCAN+rVV10 in VASP. The learned potential PET-MAD ranked its faces and endings, and with D3 chose the arrangement, and but for magnetic metals and some other magnets set the film's thinning and inner displacements and each slab's far face, which DFT holds as they are. r²SCAN+rVV10 in our DFT code (PAW, 480 eV, dipole correction) relaxed up to 6 Å on each side of the interface, and the same atoms of each slab alone, for up to three pairs of endings. The values are those of the pair with the highest work of separation less the cost of its two cuts, which is the potential's less what the bare slabs gain in DFT. Band edges are those of the unstrained bulk crystals in HSE06, plus any spin–orbit shift from r²SCAN in VASP, lined up by the atoms' potentials in each slab's middle, and followed to the interface along any field there.", "check_against_measurements": {"summary": "The valence offsets were compared with published measurements on 103 pairs, whatever face was measured, and the conduction offsets on 40, many of them derived from measured gaps. They were 0.91 and 0.93 eV off (root mean square). Half of the valence offsets were within 0.38 eV, but 19 missed by over 1 eV, and the worst by 3.9 eV. Sorted afterwards, those with a face that is said to be made neutral by a partly filled plane, or with a warning of a field, did no better than predicting no change, and those with a gap of over 6 eV were about 1.2 eV off. The work and the dipole are unchecked. About a fifth of the library was added after this comparison: most of its magnets, ordered alloys and semimetals, every crystal of over 24 atoms, and those with Pr, Nd or a noble gas.", "properties": {"valence offset": {"bar": "missed, with a mean error in a change of 0.92 eV, against a bar of 0.35 and 1.76 for predicting no change", "least_change_taken_as_resolved": "0.95 eV"}, "conduction offset": {"bar": "missed, with a mean error in a change of 0.70 eV, against a bar of 0.35 and 1.42 for predicting no change", "least_change_taken_as_resolved": "0.95 eV"}}}, "warnings": ["Spin–orbit coupling may close or invert Ge₂Sb₂Te₅'s gap, which these edges don't allow for, so they may be out by a few tenths of an eV.", "Ge₂Sb₂Te₅ is a small ordered cell, which stands for a crystal whose mixed atoms are usually disordered. Its gap and band edges may differ from a random one's by a few tenths of an eV.", "Nothing tests how far the two crystals would react in time, or whether this interface could be grown. Other faces, endings or oxygen contents can give very different values."], "caution": "Some of these results are doubtful; see the notes after them.", "substrate": {"formula": "Ge2Sb2Te5", "space_group": "P-3m1", "lattice_lengths_A": [4.243, 4.243, 17.33], "face": "(0001)", "cells_in_the_ending": 1, "outer_planes_before_relaxing": "Te, Sb at 1.7 Å", "on_the_relaxed_bare_face": "each element's outermost atom lies at a depth of 0.0 Å for Te, 1.7 Å for Sb and 5.4 Å for Ge", "hse06_gap_eV": 0.33, "r2scan_rvv10_gap_without_spin_orbit_coupling_eV": 0.37, "spin_orbit_coupling_included": true, "bare_ionisation_energy_eV": 4.66, "bare_electron_affinity_eV": 4.33}, "film": {"formula": "ZrO2", "space_group": "Pca2_1", "lattice_lengths_A": [5.272, 5.064, 5.085], "face": "(100)", "cells_in_the_ending": 1, "outer_planes_before_relaxing": "O, O at 0.5 Å, Zr at 1.1 Å, Zr at 1.4 Å (the cut goes through a plane of O₂, and leaves it partly filled, with O)", "on_the_relaxed_bare_face": "each element's outermost atom lies at a depth of 0.0 Å for O and 0.8 Å for Zr", "note": "The lattice lengths are the unstrained crystal's, and the bare levels the strained film's.", "hse06_gap_eV": 5.5, "r2scan_rvv10_gap_without_spin_orbit_coupling_eV": 4.39, "spin_orbit_coupling_included": true, "bare_ionisation_energy_eV": 8.1, "bare_electron_affinity_eV": 2.6}, "fit": "3 cells of ZrO₂(100) on 5 of Ge₂Sb₂Te₅(0001), with [011] along [1-100], in 78.0 Å² and 216 atoms; the film is strained by +2.4% and −1.5% in the plane and −0.1% along its normal", "values": {"valence_offset_eV": -3.12, "conduction_offset_eV": 2.04, "work_of_separation_J_per_m2": 0.3, "shortest_distance_across_A": 3.08, "interface_dipole_eV": 0.32, "alignment": "straddling (type I), with the lower conduction edge in Ge₂Sb₂Te₅ and the higher valence edge in Ge₂Sb₂Te₅"}, "standard_errors": {}, "definitions": {"valence_offset_eV": "The film's valence edge less the substrate's.", "conduction_offset_eV": "The film's conduction edge less the substrate's.", "work_of_separation_J_per_m2": "The energy to part the interface into two relaxed slabs, with the film still strained.", "shortest_distance_across_A": "The shortest distance between an atom of the substrate and one of the film.", "interface_dipole_eV": "How far joining raises the film's levels against the substrate's, from where a common vacuum level puts them."}, "search": ["the learned potential PET-MAD, with D3's dispersion, relaxed 32 placings, and has a work of separation of 0.36 J/m² for this one", "Ge₂Sb₂Te₅ ends, before relaxing and in one cell of its face, in Te, Sb at 1.7 Å", "ZrO₂ ends, before relaxing and in one cell of its face, in O, O at 0.5 Å, Zr at 1.1 Å, Zr at 1.4 Å (the cut goes through a plane of O₂, and leaves it partly filled, with O)"], "other_endings": [], "bonding": "shortest distance across 3.08 Å (O–Te, the film's atom first); contacts within 1.17 times their covalent radii and 0.7 Å of both atoms' shortest: Zr–Te 6.4 per nm² at 3.28–3.63 Å", "structure": {"cell_A": [[0.0, 7.35, 0.0], [-10.608, -3.675, 0.0], [0.0, 0.0, 64.8]], "symbols": "Te Sb Te Ge Te Ge Te Sb Te Te Sb Te Ge Te Ge Te Sb Te Te Sb Te Ge Te Ge Te Sb Te Te Sb Te Ge Te Ge Te Sb Te Te Sb Te Ge Te Ge Te Sb Te Te Sb Te Ge Te Ge Te Sb Te Te Sb Te Ge Te Ge Te Sb Te Te Sb Te Ge Te Ge Te Sb Te Te Sb Te Ge Te Ge Te Sb Te Te Sb Te Ge Te Ge Te Sb Te O O Zr Zr O O O O Zr Zr O O O O Zr Zr O O O O Zr Zr O O O O Zr Zr O O O O Zr Zr O O O O Zr Zr O O O O Zr Zr O O O O Zr Zr O O O O Zr Zr O O O O Zr Zr O O O O Zr Zr O O O O Zr Zr O O O O Zr Zr O O O O Zr Zr O O O O Zr Zr O O O O Zr Zr O O O O Zr Zr O O O O Zr Zr O O O O Zr Zr O O O O Zr Zr O O", "substrate_atoms": 90, "positions_from_the_learned_potential_A": [[-6.36, 1.23, 6.52], [-8.48, 0.0, 8.23], [-8.48, 2.45, 10.24], [-6.36, 1.22, 11.9], [-8.49, -0.0, 13.62], [-8.49, 2.45, 15.34], [-6.36, 1.22, 17.0], [-8.49, -0.0, 19.03], [-8.49, 2.45, 20.73], [-6.36, 1.22, 23.84], [-8.49, -0.0, 25.54], [-8.49, 2.45, 27.57], [-6.36, 1.22, 29.23], [-8.49, -0.0, 30.95], [-8.49, 2.45, 32.67], [-6.38, 1.19, 34.29], [-8.48, 0.05, 36.32], [-8.42, 2.42, 38.03], [-2.12, 1.23, 6.52], [-4.24, 0.0, 8.23], [-4.24, 2.45, 10.24], [-2.12, 1.22, 11.9], [-4.24, -0.0, 13.62], [-4.24, 2.45, 15.34], [-2.12, 1.22, 17.0], [-4.24, -0.0, 19.03], [-4.24, 2.45, 20.73], [-2.12, 1.22, 23.84], [-4.24, -0.0, 25.54], [-4.24, 2.45, 27.57], [-2.12, 1.22, 29.23], [-4.24, -0.0, 30.95], [-4.24, 2.45, 32.67], [-2.11, 1.21, 34.34], [-4.29, 0.07, 36.33], [-4.27, 2.46, 38.05], [-4.24, 4.9, 6.52], [-6.36, 3.68, 8.23], [-6.36, -1.22, 10.24], [-4.24, 4.9, 11.9], [-6.36, 3.67, 13.62], [-6.36, -1.22, 15.34], [-4.24, 4.9, 17.0], [-6.36, 3.67, 19.03], [-6.36, -1.22, 20.73], [-4.24, 4.9, 23.84], [-6.36, 3.67, 25.54], [-6.36, -1.22, 27.57], [-4.24, 4.9, 29.23], [-6.36, 3.67, 30.95], [-6.36, -1.22, 32.67], [-4.23, 4.9, 34.32], [-6.37, 3.7, 36.34], [-6.41, -1.25, 37.98], [-8.48, -2.45, 6.52], [-10.6, -3.67, 8.23], [-10.61, -1.22, 10.24], [-8.49, -2.45, 11.9], [0.0, 0.0, 13.62], [0.0, 2.45, 15.34], [-8.49, -2.45, 17.0], [0.0, 0.0, 19.03], [0.0, 2.45, 20.73], [-8.49, -2.45, 23.84], [0.0, 0.0, 25.54], [0.0, 2.45, 27.57], [-8.49, -2.45, 29.23], [0.0, 0.0, 30.95], [0.0, 2.45, 32.67], [-8.49, -2.47, 34.3], [-10.58, -3.61, 36.35], [-0.01, 2.47, 38.04], [-10.6, 1.23, 6.52], [-2.12, 3.68, 8.23], [-2.12, 6.13, 10.24], [0.0, 4.9, 11.9], [-2.12, 3.67, 13.62], [-2.12, 6.12, 15.34], [0.0, 4.9, 17.0], [-2.12, 3.67, 19.03], [-2.12, 6.12, 20.73], [0.0, 4.9, 23.84], [-2.12, 3.67, 25.54], [-2.12, 6.12, 27.57], [0.0, 4.9, 29.23], [-2.12, 3.67, 30.95], [-2.12, 6.12, 32.67], [-0.02, 4.9, 34.32], [-2.14, 3.73, 36.37], [-2.13, 6.16, 37.99], [-0.6, 2.39, 58.28], [-0.64, 6.17, 58.14], [-9.4, 2.43, 57.3], [-2.4, 6.1, 57.2], [-9.72, 0.63, 56.48], [-9.46, -3.14, 56.25], [-7.71, 2.36, 55.68], [-0.91, 6.2, 55.41], [-0.6, 4.2, 54.77], [-0.54, 0.64, 54.5], [-9.52, 1.16, 53.86], [-2.22, 4.39, 53.48], [-0.45, 2.56, 53.14], [-0.71, 6.74, 52.7], [-9.35, 2.46, 52.13], [-2.39, 6.01, 51.81], [-10.02, 0.72, 51.28], [-9.53, -3.23, 50.77], [-7.76, 2.28, 50.56], [-1.17, 6.23, 50.05], [-0.62, 4.17, 49.52], [-0.51, 0.63, 49.2], [-9.55, 1.23, 48.63], [-2.21, 4.39, 48.13], [-0.44, 2.55, 47.94], [-0.71, 6.74, 47.43], [-9.35, 2.46, 46.87], [-2.39, 6.01, 46.55], [-10.02, 0.72, 46.01], [-9.53, -3.22, 45.55], [-7.76, 2.3, 45.21], [-1.12, 6.2, 44.8], [-0.62, 4.2, 44.24], [-0.52, 0.6, 43.96], [-9.52, 1.09, 43.31], [-2.25, 4.31, 42.97], [-0.45, 2.46, 42.45], [-0.68, 6.48, 42.16], [-9.4, 2.46, 41.53], [-2.34, 5.95, 41.26], [-9.52, 0.68, 40.59], [-9.34, -3.13, 40.39], [-7.67, 2.39, 58.28], [-7.71, -1.18, 58.14], [-5.86, -1.24, 57.3], [-9.47, -1.25, 57.2], [-6.18, 4.31, 56.48], [-5.93, 0.54, 56.25], [-4.18, -1.32, 55.68], [-7.99, -1.15, 55.41], [-7.68, 4.2, 54.77], [-7.62, 0.64, 54.5], [-5.99, 4.83, 53.86], [-9.29, -2.96, 53.48], [-7.52, 2.56, 53.14], [-7.78, -0.61, 52.7], [-5.82, -1.21, 52.13], [-9.46, -1.34, 51.81], [-6.48, 4.39, 51.28], [-6.0, 0.45, 50.77], [-4.23, -1.39, 50.56], [-8.25, -1.12, 50.05], [-7.69, 4.17, 49.52], [-7.59, 0.63, 49.2], [-6.01, 4.9, 48.63], [-9.28, -2.96, 48.13], [-7.51, 2.55, 47.94], [-7.78, -0.61, 47.43], [-5.82, -1.21, 46.87], [-9.46, -1.34, 46.55], [-6.48, 4.39, 46.01], [-6.0, 0.46, 45.55], [-4.22, -1.37, 45.2], [-8.2, -1.14, 44.79], [-7.69, 4.2, 44.24], [-7.59, 0.61, 43.95], [-5.99, 4.77, 43.31], [-9.33, -3.07, 42.97], [-7.51, 2.47, 42.44], [-7.76, -0.87, 42.16], [-5.88, -1.23, 41.52], [-9.44, -1.32, 41.27], [-5.97, 4.32, 40.59], [-5.83, 0.54, 40.39], [-4.14, -1.29, 58.28], [-4.18, 2.49, 58.14], [-2.33, 2.43, 57.3], [-5.94, 2.42, 57.2], [-2.65, 0.63, 56.48], [-2.39, 4.21, 56.25], [-0.64, 2.36, 55.68], [-4.45, 2.52, 55.41], [-4.14, 0.53, 54.77], [-4.08, 4.31, 54.5], [-2.45, 1.16, 53.86], [-5.76, 0.72, 53.48], [-3.99, -1.11, 53.14], [-4.25, 3.07, 52.7], [-2.28, 2.46, 52.13], [-5.92, 2.33, 51.81], [-2.94, 0.72, 51.28], [-2.46, 4.12, 50.77], [-0.69, 2.28, 50.56], [-4.71, 2.55, 50.05], [-4.15, 0.49, 49.52], [-4.05, 4.3, 49.2], [-2.48, 1.23, 48.63], [-5.74, 0.71, 48.13], [-3.97, -1.12, 47.94], [-4.25, 3.07, 47.43], [-2.28, 2.46, 46.87], [-5.92, 2.33, 46.55], [-2.94, 0.72, 46.01], [-2.47, 4.13, 45.55], [-0.68, 2.3, 45.21], [-4.66, 2.54, 44.8], [-4.16, 0.54, 44.24], [-4.05, 4.29, 43.95], [-2.45, 1.07, 43.32], [-5.79, 0.59, 42.97], [-3.99, -1.22, 42.39], [-4.21, 2.79, 42.2], [-2.34, 2.4, 41.53], [-5.88, 2.34, 41.27], [-2.45, 0.64, 40.6], [-2.28, 4.12, 40.39]], "relaxed_positions_A": [[-6.36, 1.23, 6.52], [-8.48, 0.0, 8.23], [-8.48, 2.45, 10.24], [-6.36, 1.22, 11.9], [-8.49, 0.0, 13.62], [-8.49, 2.45, 15.34], [-6.36, 1.22, 17.0], [-8.49, 0.0, 19.03], [-8.49, 2.45, 20.73], [-6.36, 1.22, 23.84], [-8.49, 0.0, 25.54], [-8.49, 2.45, 27.57], [-6.36, 1.22, 29.23], [-8.49, 0.0, 30.95], [-8.49, 2.45, 32.67], [-6.38, 1.21, 34.33], [-8.48, 0.07, 36.35], [-8.41, 2.45, 38.05], [-2.12, 1.23, 6.52], [-4.24, 0.0, 8.23], [-4.24, 2.45, 10.24], [-2.12, 1.22, 11.9], [-4.24, 0.0, 13.62], [-4.24, 2.45, 15.34], [-2.12, 1.22, 17.0], [-4.24, 0.0, 19.03], [-4.24, 2.45, 20.73], [-2.12, 1.22, 23.84], [-4.24, 0.0, 25.54], [-4.24, 2.45, 27.57], [-2.12, 1.22, 29.23], [-4.24, 0.0, 30.95], [-4.24, 2.45, 32.67], [-2.11, 1.23, 34.37], [-4.28, 0.09, 36.35], [-4.27, 2.5, 38.08], [-4.24, 4.9, 6.52], [-6.36, 3.68, 8.23], [-6.36, -1.22, 10.24], [-4.24, 4.9, 11.9], [-6.36, 3.67, 13.62], [-6.36, -1.22, 15.34], [-4.24, 4.9, 17.0], [-6.36, 3.67, 19.03], [-6.36, -1.22, 20.73], [-4.24, 4.9, 23.84], [-6.36, 3.67, 25.54], [-6.36, -1.22, 27.57], [-4.24, 4.9, 29.23], [-6.36, 3.67, 30.95], [-6.36, -1.22, 32.67], [-4.23, 4.91, 34.33], [-6.37, 3.72, 36.35], [-6.42, -1.23, 38.01], [-8.48, -2.45, 6.52], [-10.6, -3.67, 8.23], [-10.61, -1.22, 10.24], [-8.49, -2.45, 11.9], [0.0, 0.0, 13.62], [0.0, 2.45, 15.34], [-8.49, -2.45, 17.0], [0.0, 0.0, 19.03], [0.0, 2.45, 20.73], [-8.49, -2.45, 23.84], [0.0, 0.0, 25.54], [0.0, 2.45, 27.57], [-8.49, -2.45, 29.23], [0.0, 0.0, 30.95], [0.0, 2.45, 32.67], [-8.5, -2.46, 34.33], [-10.58, -3.58, 36.36], [-0.03, 2.5, 38.08], [-10.6, 1.23, 6.52], [-2.12, 3.68, 8.23], [-2.12, 6.13, 10.24], [0.0, 4.9, 11.9], [-2.12, 3.67, 13.62], [-2.12, 6.12, 15.34], [0.0, 4.9, 17.0], [-2.12, 3.67, 19.03], [-2.12, 6.12, 20.73], [0.0, 4.9, 23.84], [-2.12, 3.67, 25.54], [-2.12, 6.12, 27.57], [0.0, 4.9, 29.23], [-2.12, 3.67, 30.95], [-2.12, 6.12, 32.67], [-0.02, 4.92, 34.34], [-2.14, 3.76, 36.38], [-2.13, 6.19, 38.03], [-0.59, 2.36, 58.32], [-0.63, 6.15, 58.18], [-9.39, 2.41, 57.34], [-2.39, 6.08, 57.24], [-9.71, 0.61, 56.52], [-9.45, -3.16, 56.3], [-7.7, 2.33, 55.73], [-0.9, 6.18, 55.45], [-0.59, 4.18, 54.81], [-0.53, 0.62, 54.54], [-9.51, 1.14, 53.9], [-2.21, 4.37, 53.52], [-0.44, 2.54, 53.18], [-0.7, 6.72, 52.74], [-9.34, 2.44, 52.17], [-2.37, 5.99, 51.86], [-10.0, 0.7, 51.32], [-9.52, -3.25, 50.81], [-7.75, 2.26, 50.6], [-1.16, 6.21, 50.09], [-0.61, 4.15, 49.56], [-0.5, 0.61, 49.24], [-9.54, 1.21, 48.67], [-2.19, 4.37, 48.17], [-0.43, 2.53, 47.98], [-0.7, 6.72, 47.47], [-9.34, 2.44, 46.91], [-2.37, 5.99, 46.59], [-10.0, 0.7, 46.05], [-9.52, -3.24, 45.61], [-7.74, 2.28, 45.26], [-1.11, 6.18, 44.85], [-0.62, 4.18, 44.27], [-0.52, 0.58, 44.0], [-9.52, 1.09, 43.37], [-2.25, 4.31, 43.03], [-0.45, 2.47, 42.5], [-0.68, 6.48, 42.21], [-9.4, 2.48, 41.55], [-2.34, 5.97, 41.29], [-9.53, 0.69, 40.65], [-9.35, -3.11, 40.46], [-7.66, 2.36, 58.32], [-7.7, -1.2, 58.18], [-5.85, -1.26, 57.34], [-9.46, -1.27, 57.24], [-6.17, 4.29, 56.52], [-5.91, 0.52, 56.3], [-4.16, -1.34, 55.73], [-7.97, -1.17, 55.45], [-7.66, 4.18, 54.81], [-7.6, 0.62, 54.54], [-5.98, 4.81, 53.9], [-9.28, -2.98, 53.52], [-7.51, 2.54, 53.18], [-7.77, -0.63, 52.74], [-5.81, -1.23, 52.17], [-9.45, -1.36, 51.86], [-6.47, 4.37, 51.32], [-5.98, 0.43, 50.81], [-4.22, -1.41, 50.6], [-8.23, -1.14, 50.09], [-7.68, 4.15, 49.56], [-7.57, 0.61, 49.24], [-6.0, 4.88, 48.67], [-9.27, -2.98, 48.17], [-7.5, 2.53, 47.98], [-7.77, -0.63, 47.47], [-5.81, -1.23, 46.91], [-9.45, -1.36, 46.59], [-6.47, 4.37, 46.05], [-5.99, 0.44, 45.6], [-4.2, -1.39, 45.25], [-8.19, -1.16, 44.84], [-7.69, 4.18, 44.27], [-7.6, 0.59, 43.99], [-5.98, 4.77, 43.37], [-9.33, -3.07, 43.03], [-7.52, 2.48, 42.49], [-7.76, -0.87, 42.22], [-5.88, -1.22, 41.55], [-9.44, -1.29, 41.3], [-5.97, 4.32, 40.66], [-5.82, 0.54, 40.45], [-4.13, -1.31, 58.32], [-4.16, 2.47, 58.18], [-2.32, 2.41, 57.34], [-5.92, 2.4, 57.24], [-2.63, 0.61, 56.52], [-2.38, 4.19, 56.3], [-0.63, 2.33, 55.73], [-4.44, 2.5, 55.45], [-4.13, 0.51, 54.81], [-4.07, 4.29, 54.54], [-2.44, 1.14, 53.9], [-5.75, 0.7, 53.52], [-3.97, -1.13, 53.18], [-4.23, 3.05, 52.74], [-2.27, 2.44, 52.17], [-5.91, 2.31, 51.86], [-2.93, 0.7, 51.32], [-2.45, 4.1, 50.81], [-0.68, 2.26, 50.6], [-4.7, 2.53, 50.09], [-4.14, 0.47, 49.56], [-4.04, 4.28, 49.24], [-2.46, 1.21, 48.67], [-5.73, 0.69, 48.17], [-3.96, -1.14, 47.98], [-4.23, 3.05, 47.47], [-2.27, 2.44, 46.91], [-5.91, 2.31, 46.59], [-2.93, 0.7, 46.05], [-2.46, 4.11, 45.6], [-0.67, 2.28, 45.26], [-4.66, 2.51, 44.85], [-4.16, 0.51, 44.27], [-4.06, 4.27, 43.99], [-2.44, 1.08, 43.38], [-5.8, 0.61, 43.03], [-3.99, -1.21, 42.45], [-4.21, 2.79, 42.26], [-2.34, 2.42, 41.56], [-5.87, 2.34, 41.31], [-2.46, 0.64, 40.67], [-2.28, 4.13, 40.46]], "largest_force_eV_per_A": 0.039}, "notes_on_the_results": {"warnings": ["ZrO₂'s bare levels, and so the dipole, are those of its partly filled plane, and may be far from a real surface's. So may the line-up, where the crystals hardly bond.", "Alone, the slab of ZrO₂ has rearranged, moving an atom of O by 1.3 Å. Its bare levels are that slab's, and the work is measured against it."]}, "run_times": ["structure search with the learned potential PET-MAD and D3 (216 atoms): 517 s on 16 vCPUs (AMD EPYC).", "r²SCAN+rVV10 potentials and edges of a bulk crystal in our DFT code, 2 runs (9 to 12 atoms): 8 to 9 s each on 16 vCPUs (AMD EPYC, Intel Xeon).", "HSE06 band edges of a bulk crystal in our DFT code, 2 runs (9 to 12 atoms): 8 to 17 s each on 16 vCPUs (AMD EPYC).", "r²SCAN+rVV10 relaxation of a slab in our DFT code, 3 runs (90 to 216 atoms): 110 to 2,076 s each on 16 vCPUs (AMD EPYC, Intel Xeon).", "r²SCAN+rVV10 single point of a slab in our DFT code, 3 runs (90 to 216 atoms): 65 to 810 s each on 16 vCPUs (AMD EPYC)."]}